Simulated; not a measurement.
{"material": "R-3m NaYS₂(0001) on R3m GeTe(11-20)", "family": "junctions of semiconductors and insulators", "design": {"substrate": "GeTe", "film": "NaYS2", "fit": 1}, "method": "One abrupt interface between two stoichiometric slabs in vacuum, at 0 K, with the film strained to the substrate. Indices are on the axes of each space group's standard setting. Each crystal was relaxed beforehand in r²SCAN+rVV10 in VASP. The learned potential PET-MAD ranked its faces and endings, and with D3 chose the arrangement, and but for magnetic metals and some other magnets set the film's thinning and inner displacements and each slab's far face, which DFT holds as they are. r²SCAN+rVV10 in our DFT code (PAW, 480 eV, dipole correction) relaxed up to 6 Å on each side of the interface, and the same atoms of each slab alone, for up to three pairs of endings. The values are those of the pair with the highest work of separation less the cost of its two cuts, which is the potential's less what the bare slabs gain in DFT. Band edges are those of the unstrained bulk crystals in HSE06, plus any spin–orbit shift, lined up by the atoms' potentials in each slab's middle, and followed to the interface along any field there. The spin–orbit shifts of GeTe are HSE06's own, on that build. They're how far the whole zone's edges move, against the mean potential, when the coupling is turned on. The spin–orbit shifts of NaYS₂ are from r²SCAN in VASP.", "check_against_measurements": {"summary": "The valence offsets were compared with published measurements on 103 pairs, whatever face was measured, and the conduction offsets on 40, many of them derived from measured gaps. They were 0.91 and 0.93 eV off (root mean square). Half of the valence offsets were within 0.38 eV, but 19 missed by over 1 eV, and the worst by 3.9 eV. Sorted afterwards, those with a face that is said to be made neutral by a partly filled plane, or with a warning of a field, did no better than predicting no change, and those with a gap of over 6 eV were about 1.2 eV off. The work and the dipole are unchecked. About a fifth of the library was added after this comparison: most of its magnets, ordered alloys and semimetals, every crystal of over 24 atoms, and those with Pr, Nd or a noble gas.", "properties": {"valence offset": {"bar": "missed, with a mean error in a change of 0.92 eV, against a bar of 0.35 and 1.76 for predicting no change", "least_change_taken_as_resolved": "0.95 eV"}, "conduction offset": {"bar": "missed, with a mean error in a change of 0.70 eV, against a bar of 0.35 and 1.42 for predicting no change", "least_change_taken_as_resolved": "0.95 eV"}}}, "known_limit": "Our DFT code often warns that a k-mesh, which is shifted off Γ, lacks the crystal's symmetry. For 107 bulk crystals with that warning, the HSE06 gaps were within 0.1 eV of VASP's. Its effect on the slabs is untested.", "warnings": ["Nothing tests how far the two crystals would react in time, or whether this interface could be grown. Other faces, endings or oxygen contents can give very different values."], "caution": "Some of these results are doubtful; see the notes after them.", "substrate": {"formula": "GeTe", "space_group": "R3m", "lattice_lengths_A": [4.177, 4.177, 10.751], "face": "(11-20)", "cells_in_the_ending": 1, "outer_planes_before_relaxing": "GeTe, GeTe at 2.1 Å", "on_the_relaxed_bare_face": "each element's outermost atom lies at a depth of 0.0 Å for Te and 0.2 Å for Ge", "hse06_gap_eV": 0.6, "r2scan_rvv10_gap_without_spin_orbit_coupling_eV": 0.55, "spin_orbit_coupling_included": true, "bare_ionisation_energy_eV": 4.66, "bare_electron_affinity_eV": 4.06}, "film": {"formula": "NaYS2", "space_group": "R-3m", "lattice_lengths_A": [3.959, 3.959, 19.667], "face": "(0001)", "cells_in_the_ending": 2, "outer_planes_before_relaxing": "Na, S₂ at 1.8 Å", "on_the_relaxed_bare_face": "each element's outermost atom lies at a depth of 0.0 Å for Na, 1.4 Å for S and 2.9 Å for Y", "note": "The lattice lengths are the unstrained crystal's, and the bare levels the strained film's.", "hse06_gap_eV": 3.18, "r2scan_rvv10_gap_without_spin_orbit_coupling_eV": 2.63, "spin_orbit_coupling_included": true, "bare_ionisation_energy_eV": 3.52, "bare_electron_affinity_eV": 0.34}, "fit": "10 cells of NaYS₂(0001) on 5 of GeTe(11-20), with [1-210] along [1-102], in 129.6 Å² and 230 atoms; the film is strained by +0.0% and −4.5% in the plane and +1.7% along its normal", "values": {"valence_offset_eV": 0.03, "conduction_offset_eV": 2.61, "work_of_separation_J_per_m2": 0.28, "shortest_distance_across_A": 2.99, "interface_dipole_eV": -1.12, "alignment": "between types I and II, as the two valence edges are nearly level"}, "standard_errors": {}, "definitions": {"valence_offset_eV": "The film's valence edge less the substrate's.", "conduction_offset_eV": "The film's conduction edge less the substrate's.", "work_of_separation_J_per_m2": "The energy to part the interface into two relaxed slabs, with the film still strained.", "shortest_distance_across_A": "The shortest distance between an atom of the substrate and one of the film.", "interface_dipole_eV": "How far joining raises the film's levels against the substrate's, from where a common vacuum level puts them."}, "search": ["the learned potential PET-MAD, with D3's dispersion, relaxed 32 placings, and has a work of separation of 0.43 J/m² for this one", "GeTe ends, before relaxing and in one cell of its face, in GeTe, GeTe at 2.1 Å", "NaYS₂(0001) is made neutral by a partly filled outer plane, and ends, before relaxing and in 2 cells of its face, in Na, S₂ at 1.8 Å"], "other_endings": [], "bonding": "shortest distance across 2.99 Å (Na–Ge, the film's atom first); contacts within 1.17 times their covalent radii and 0.7 Å of both atoms' shortest: Na–Ge 1.5 per nm² at 2.99–3.07 Å, Na–Te 3.1 per nm² at 3.10–3.44 Å", "structure": {"cell_A": [[4.6, 6.002, 0.0], [-12.397, 12.004, 0.0], [0.0, 0.0, 56.0]], "symbols": "Ge Te Ge Te Ge Te Ge Te Ge Te Ge Te Ge Te Ge Te Ge Te Ge Te Ge Te Ge Te Ge Te Ge Te Ge Te Ge Te Ge Te Ge Te Ge Te Ge Te Ge Te Ge Te Ge Te Ge Te Ge Te Ge Te Ge Te Ge Te Ge Te Ge Te Ge Te Ge Te Ge Te Ge Te Ge Te Ge Te Ge Te Ge Te Ge Te Ge Te Ge Te Ge Te Ge Te Ge Te Ge Te Ge Te Ge Te Ge Te Ge Te Ge Te Ge Te Ge Te Ge Te Ge Te Ge Te Na S S Y Y S S Na Na S S Y Y S S Na Na S S Y Y S S Na Na S S Y Y S S Na Na S S Y Y S S Na Na S S Y Y S S Na Na S S Y Y S S Na Na S S Y Y S S Na Na S S Y Y S S Na Na S S Y Y S S Na Na S S Y Y S S Na Na S S Y Y S S Na Na S S Y Y S S Na Na S S Y Y S S Na Na S S Y Y S S Na", "substrate_atoms": 110, "positions_from_the_learned_potential_A": [[-8.38, 12.07, 6.91], [-8.57, 8.76, 6.64], [-6.0, 14.94, 8.52], [-10.59, 11.78, 8.71], [-8.16, 12.08, 10.98], [-8.54, 8.8, 10.9], [-5.8, 14.99, 12.97], [-10.54, 11.8, 12.97], [-8.1, 11.99, 15.05], [-8.53, 8.8, 15.05], [-5.8, 14.99, 17.14], [-10.54, 11.8, 17.14], [-8.1, 11.99, 19.23], [-8.53, 8.8, 19.23], [-5.8, 14.99, 21.32], [-10.54, 11.8, 21.32], [-8.2, 12.06, 23.28], [-8.57, 8.78, 23.44], [-5.99, 14.9, 25.69], [-10.61, 11.74, 25.68], [-8.32, 12.06, 27.48], [-8.54, 8.64, 27.52], [-4.34, 6.07, 6.91], [0.07, 8.76, 6.64], [-1.96, 8.94, 8.52], [-1.95, 11.78, 8.71], [-4.13, 6.08, 10.98], [0.1, 8.8, 10.9], [-1.76, 8.99, 12.97], [-1.91, 11.8, 12.97], [-4.06, 5.99, 15.05], [0.11, 8.8, 15.05], [-1.76, 8.99, 17.14], [-1.91, 11.8, 17.14], [-4.06, 5.99, 19.23], [0.11, 8.8, 19.23], [-1.76, 8.99, 21.32], [-1.91, 11.8, 21.32], [-4.15, 6.05, 23.29], [0.08, 8.78, 23.42], [-1.95, 8.9, 25.68], [-1.94, 11.74, 25.58], [-4.31, 6.01, 27.47], [0.11, 8.75, 27.52], [-4.06, 12.07, 6.91], [-4.25, 8.76, 6.64], [-6.28, 8.94, 8.52], [-6.27, 11.78, 8.71], [-3.84, 12.08, 10.98], [-4.22, 8.8, 10.9], [-6.08, 8.99, 12.97], [-6.22, 11.8, 12.97], [-3.78, 11.99, 15.05], [-4.21, 8.8, 15.05], [-6.08, 8.99, 17.14], [-6.22, 11.8, 17.14], [-3.78, 11.99, 19.23], [-4.21, 8.8, 19.23], [-6.08, 8.99, 21.32], [-6.22, 11.8, 21.32], [-3.85, 12.05, 23.31], [-4.22, 8.78, 23.39], [-6.21, 8.88, 25.68], [-6.29, 11.73, 25.59], [-4.09, 11.91, 27.3], [-4.28, 8.71, 27.66], [4.3, 6.07, 6.91], [-8.29, 14.76, 6.64], [2.08, 2.94, 8.52], [2.08, 5.78, 8.71], [4.51, 6.08, 10.98], [-8.25, 14.8, 10.9], [2.28, 2.99, 12.97], [2.13, 5.79, 12.97], [4.58, 5.99, 15.05], [-8.24, 14.8, 15.05], [2.28, 2.99, 17.14], [2.13, 5.79, 17.14], [4.58, 5.99, 19.23], [-8.24, 14.8, 19.23], [2.28, 2.99, 21.32], [2.13, 5.79, 21.32], [4.52, 6.05, 23.33], [-8.27, 14.78, 23.4], [2.11, 2.89, 25.78], [2.12, 5.76, 25.58], [4.26, 6.02, 27.51], [-8.33, 14.72, 27.73], [-0.02, 6.07, 6.91], [-0.21, 2.76, 6.64], [-2.24, 2.94, 8.52], [-2.24, 5.78, 8.71], [0.19, 6.08, 10.98], [-0.18, 2.79, 10.9], [-2.04, 2.99, 12.97], [-2.19, 5.79, 12.97], [0.26, 5.99, 15.05], [-0.17, 2.79, 15.05], [-2.04, 2.99, 17.14], [-2.19, 5.79, 17.14], [0.26, 5.99, 19.23], [-0.17, 2.79, 19.23], [-2.04, 2.99, 21.32], [-2.19, 5.79, 21.32], [0.18, 6.05, 23.29], [-0.18, 2.78, 23.41], [-2.19, 2.92, 25.61], [-2.24, 5.75, 25.57], [0.01, 6.09, 27.27], [-0.26, 2.74, 27.6], [1.34, 1.89, 49.36], [-9.0, 14.68, 47.94], [-11.3, 11.66, 47.98], [-0.7, 1.04, 46.42], [-9.21, 12.47, 46.39], [1.37, 1.84, 44.86], [3.7, 4.85, 44.86], [-11.25, 11.64, 43.07], [-8.95, 14.64, 43.07], [-9.21, 12.45, 41.29], [-0.67, 1.04, 41.29], [3.7, 4.84, 39.74], [1.4, 1.84, 39.74], [-11.23, 11.63, 38.18], [-8.93, 14.63, 38.18], [-0.66, 1.03, 36.4], [-9.19, 12.44, 36.4], [-10.97, 13.83, 34.65], [-8.69, 16.83, 34.65], [-8.89, 14.62, 33.08], [-11.22, 11.61, 33.08], [-0.56, 1.0, 31.55], [-9.12, 12.4, 31.54], [-10.81, 13.84, 30.02], [-0.22, 5.49, 49.36], [1.84, 6.28, 47.94], [-0.46, 3.26, 47.98], [-2.26, 4.64, 46.42], [1.63, 4.06, 46.39], [-0.19, 5.44, 44.86], [-2.46, 2.44, 44.86], [-0.41, 3.24, 43.07], [1.89, 6.24, 43.07], [1.63, 4.05, 41.29], [-2.23, 4.65, 41.29], [-2.46, 2.44, 39.74], [-0.16, 5.44, 39.74], [-0.39, 3.23, 38.18], [1.91, 6.23, 38.18], [-2.22, 4.64, 36.4], [1.64, 4.04, 36.4], [-0.12, 5.43, 34.65], [-2.46, 2.42, 34.65], [1.95, 6.23, 33.05], [-0.38, 3.2, 33.08], [-2.17, 4.58, 31.58], [1.73, 4.01, 31.55], [-0.12, 5.26, 30.07], [-1.78, 9.09, 49.36], [0.28, 9.88, 47.94], [-2.02, 6.86, 47.98], [-3.82, 8.24, 46.42], [0.07, 7.66, 46.39], [-1.75, 9.04, 44.86], [-4.02, 6.05, 44.86], [-1.97, 6.84, 43.07], [0.33, 9.84, 43.07], [0.07, 7.65, 41.29], [-3.79, 8.25, 41.29], [-4.02, 6.04, 39.74], [-1.72, 9.04, 39.74], [-1.95, 6.83, 38.18], [0.35, 9.83, 38.18], [-3.77, 8.24, 36.4], [0.08, 7.64, 36.4], [-1.7, 9.03, 34.64], [-4.02, 6.0, 34.66], [0.37, 9.8, 33.05], [-1.95, 6.79, 33.1], [-3.72, 8.17, 31.59], [0.13, 7.58, 31.54], [-1.71, 8.96, 30.02], [-3.34, 12.69, 49.36], [-5.88, 7.48, 47.94], [-3.58, 10.46, 47.98], [-5.38, 11.85, 46.42], [-1.49, 11.26, 46.39], [-3.31, 12.64, 44.86], [-5.58, 9.65, 44.86], [-3.53, 10.44, 43.07], [-5.83, 7.44, 43.07], [-1.49, 11.25, 41.29], [-5.35, 11.85, 41.29], [-5.58, 9.64, 39.74], [-3.28, 12.64, 39.74], [-3.51, 10.43, 38.18], [-5.81, 7.43, 38.18], [-5.33, 11.84, 36.4], [-1.47, 11.24, 36.4], [-3.26, 12.62, 34.65], [-5.57, 9.62, 34.66], [-5.78, 7.41, 33.09], [-3.51, 10.4, 33.08], [-5.27, 11.81, 31.55], [-1.42, 11.2, 31.52], [-3.17, 12.65, 30.08], [-9.5, 10.29, 49.36], [-7.44, 11.08, 47.94], [-5.14, 14.06, 47.98], [-6.94, 15.45, 46.42], [-7.65, 8.86, 46.39], [-9.47, 10.24, 44.86], [-7.14, 13.25, 44.86], [-5.09, 14.04, 43.07], [-7.39, 11.04, 43.07], [-7.65, 8.85, 41.29], [-6.91, 15.45, 41.29], [-7.14, 13.24, 39.74], [-9.44, 10.24, 39.74], [-5.07, 14.03, 38.18], [-7.37, 11.03, 38.18], [-6.89, 15.44, 36.4], [-7.63, 8.84, 36.4], [-9.41, 10.24, 34.65], [-7.13, 13.23, 34.66], [-7.32, 11.03, 33.07], [-5.06, 14.01, 33.1], [-6.84, 15.39, 31.58], [-7.56, 8.82, 31.59], [-9.39, 10.15, 30.06]], "relaxed_positions_A": [[-8.38, 12.07, 6.91], [-8.57, 8.76, 6.64], [-6.0, 14.94, 8.52], [-10.59, 11.78, 8.71], [-8.16, 12.08, 10.98], [-8.54, 8.8, 10.9], [-5.8, 14.99, 12.97], [-10.54, 11.8, 12.97], [-8.1, 11.99, 15.05], [-8.53, 8.8, 15.05], [-5.8, 14.99, 17.14], [-10.54, 11.8, 17.14], [-8.1, 11.99, 19.23], [-8.53, 8.8, 19.23], [-5.8, 14.99, 21.32], [-10.54, 11.8, 21.32], [-8.2, 12.08, 23.27], [-8.57, 8.79, 23.42], [-6.06, 14.92, 25.69], [-10.65, 11.78, 25.65], [-8.39, 12.1, 27.46], [-8.58, 8.68, 27.47], [-4.34, 6.07, 6.91], [0.07, 8.76, 6.64], [-1.96, 8.94, 8.52], [-1.95, 11.78, 8.71], [-4.13, 6.08, 10.98], [0.1, 8.8, 10.9], [-1.76, 8.99, 12.97], [-1.91, 11.8, 12.97], [-4.06, 5.99, 15.05], [0.11, 8.8, 15.05], [-1.76, 8.99, 17.14], [-1.91, 11.8, 17.14], [-4.06, 5.99, 19.23], [0.11, 8.8, 19.23], [-1.76, 8.99, 21.32], [-1.91, 11.8, 21.32], [-4.15, 6.08, 23.28], [0.08, 8.78, 23.4], [-2.0, 8.92, 25.69], [-1.96, 11.77, 25.54], [-4.35, 6.08, 27.44], [0.07, 8.79, 27.49], [-4.06, 12.07, 6.91], [-4.25, 8.76, 6.64], [-6.28, 8.94, 8.52], [-6.27, 11.78, 8.71], [-3.84, 12.08, 10.98], [-4.22, 8.8, 10.9], [-6.08, 8.99, 12.97], [-6.22, 11.8, 12.97], [-3.78, 11.99, 15.05], [-4.21, 8.8, 15.05], [-6.08, 8.99, 17.14], [-6.22, 11.8, 17.14], [-3.78, 11.99, 19.23], [-4.21, 8.8, 19.23], [-6.08, 8.99, 21.32], [-6.22, 11.8, 21.32], [-3.86, 12.08, 23.29], [-4.23, 8.79, 23.39], [-6.24, 8.9, 25.66], [-6.34, 11.76, 25.55], [-4.12, 12.0, 27.26], [-4.31, 8.75, 27.64], [4.3, 6.07, 6.91], [-8.29, 14.76, 6.64], [2.08, 2.94, 8.52], [2.08, 5.78, 8.71], [4.51, 6.08, 10.98], [-8.25, 14.8, 10.9], [2.28, 2.99, 12.97], [2.13, 5.79, 12.97], [4.58, 5.99, 15.05], [-8.24, 14.8, 15.05], [2.28, 2.99, 17.14], [2.13, 5.79, 17.14], [4.58, 5.99, 19.23], [-8.24, 14.8, 19.23], [2.28, 2.99, 21.32], [2.13, 5.79, 21.32], [4.52, 6.07, 23.32], [-8.28, 14.78, 23.4], [2.07, 2.9, 25.76], [2.09, 5.78, 25.54], [4.22, 6.09, 27.49], [-8.35, 14.75, 27.69], [-0.02, 6.07, 6.91], [-0.21, 2.76, 6.64], [-2.24, 2.94, 8.52], [-2.24, 5.78, 8.71], [0.19, 6.08, 10.98], [-0.18, 2.79, 10.9], [-2.04, 2.99, 12.97], [-2.19, 5.79, 12.97], [0.26, 5.99, 15.05], [-0.17, 2.79, 15.05], [-2.04, 2.99, 17.14], [-2.19, 5.79, 17.14], [0.26, 5.99, 19.23], [-0.17, 2.79, 19.23], [-2.04, 2.99, 21.32], [-2.19, 5.79, 21.32], [0.18, 6.07, 23.28], [-0.17, 2.78, 23.39], [-2.21, 2.94, 25.59], [-2.27, 5.79, 25.54], [-0.02, 6.15, 27.24], [-0.27, 2.78, 27.56], [1.35, 1.88, 49.36], [-8.99, 14.67, 47.93], [-11.29, 11.65, 47.97], [-0.69, 1.03, 46.41], [-9.2, 12.45, 46.38], [1.38, 1.82, 44.86], [3.71, 4.83, 44.85], [-11.24, 11.63, 43.06], [-8.93, 14.63, 43.06], [-9.2, 12.44, 41.28], [-0.66, 1.03, 41.28], [3.71, 4.82, 39.73], [1.41, 1.82, 39.73], [-11.22, 11.62, 38.18], [-8.92, 14.62, 38.18], [-0.64, 1.02, 36.39], [-9.18, 12.43, 36.39], [-10.97, 13.82, 34.59], [-8.68, 16.83, 34.6], [-8.88, 14.62, 33.05], [-11.21, 11.6, 33.04], [-0.57, 0.98, 31.48], [-9.1, 12.4, 31.47], [-10.84, 13.82, 30.05], [-0.21, 5.48, 49.36], [1.85, 6.27, 47.93], [-0.45, 3.25, 47.97], [-2.25, 4.63, 46.41], [1.64, 4.05, 46.38], [-0.18, 5.43, 44.86], [-2.45, 2.43, 44.85], [-0.4, 3.22, 43.06], [1.9, 6.22, 43.06], [1.64, 4.03, 41.28], [-2.22, 4.63, 41.28], [-2.45, 2.42, 39.73], [-0.15, 5.42, 39.73], [-0.38, 3.21, 38.18], [1.92, 6.21, 38.18], [-2.2, 4.62, 36.39], [1.66, 4.02, 36.39], [-0.12, 5.41, 34.6], [-2.44, 2.41, 34.6], [1.96, 6.22, 33.03], [-0.37, 3.19, 33.04], [-2.17, 4.57, 31.52], [1.74, 4.0, 31.5], [-0.1, 5.29, 30.1], [-1.77, 9.08, 49.36], [0.29, 9.87, 47.93], [-2.01, 6.85, 47.97], [-3.81, 8.23, 46.41], [0.08, 7.65, 46.38], [-1.74, 9.03, 44.86], [-4.01, 6.03, 44.85], [-1.96, 6.82, 43.06], [0.34, 9.83, 43.06], [0.08, 7.63, 41.28], [-3.78, 8.23, 41.28], [-4.01, 6.02, 39.73], [-1.71, 9.03, 39.73], [-1.94, 6.81, 38.18], [0.36, 9.82, 38.18], [-3.76, 8.23, 36.39], [0.1, 7.62, 36.39], [-1.69, 9.02, 34.6], [-4.01, 6.0, 34.62], [0.39, 9.8, 33.04], [-1.94, 6.78, 33.06], [-3.72, 8.17, 31.54], [0.15, 7.58, 31.49], [-1.69, 8.96, 30.07], [-3.33, 12.68, 49.36], [-5.87, 7.47, 47.93], [-3.57, 10.45, 47.97], [-5.37, 11.83, 46.41], [-1.48, 11.25, 46.38], [-3.29, 12.63, 44.86], [-5.56, 9.64, 44.85], [-3.52, 10.43, 43.06], [-5.82, 7.42, 43.06], [-1.48, 11.24, 41.28], [-5.34, 11.84, 41.28], [-5.57, 9.63, 39.73], [-3.27, 12.63, 39.73], [-3.5, 10.42, 38.18], [-5.8, 7.41, 38.18], [-5.32, 11.83, 36.39], [-1.46, 11.23, 36.39], [-3.25, 12.61, 34.61], [-5.56, 9.62, 34.62], [-5.77, 7.41, 33.07], [-3.5, 10.39, 33.05], [-5.27, 11.79, 31.51], [-1.4, 11.2, 31.48], [-3.17, 12.63, 30.11], [-9.49, 10.28, 49.36], [-7.43, 11.07, 47.93], [-5.13, 14.05, 47.97], [-6.93, 15.43, 46.41], [-7.64, 8.85, 46.38], [-9.45, 10.23, 44.86], [-7.12, 13.24, 44.85], [-5.08, 14.03, 43.06], [-7.38, 11.03, 43.06], [-7.64, 8.84, 41.28], [-6.9, 15.44, 41.28], [-7.13, 13.23, 39.73], [-9.43, 10.23, 39.73], [-5.06, 14.02, 38.18], [-7.36, 11.02, 38.18], [-6.88, 15.43, 36.39], [-7.62, 8.83, 36.39], [-9.4, 10.23, 34.6], [-7.12, 13.22, 34.62], [-7.31, 11.02, 33.06], [-5.05, 14.0, 33.06], [-6.83, 15.38, 31.52], [-7.54, 8.82, 31.53], [-9.37, 10.15, 30.09]], "largest_force_eV_per_A": 0.019}, "notes_on_the_results": {"warnings": ["NaYS₂'s bare levels, and so the dipole, are those of its partly filled plane, and may be far from a real surface's. So may the line-up, where the crystals hardly bond.", "The comparison with measurements had no search of the whole zone, and took every spin–orbit shift from r²SCAN, so it doesn't test how the edges of GeTe are found here."]}, "run_times": ["structure search with the learned potential PET-MAD and D3 (230 atoms): 246 s on 16 vCPUs (Intel Xeon).", "r²SCAN+rVV10 potentials and edges of a bulk crystal in our DFT code, 2 runs (2 to 4 atoms): 6 to 11 s each on 16 vCPUs (AMD EPYC).", "HSE06 band edges of a bulk crystal in our DFT code, 2 runs (2 to 4 atoms): 6 to 11 s each on 16 vCPUs (AMD EPYC).", "r²SCAN+rVV10 relaxation of a slab in our DFT code, 3 runs (110 to 230 atoms): 105 to 1,426 s each on 16 vCPUs (AMD EPYC, Intel Xeon).", "r²SCAN+rVV10 single point of a slab in our DFT code (230 atoms): 591 s on 60 vCPUs (AMD EPYC).", "r²SCAN+rVV10 single point of a slab in our DFT code, 2 runs (110 to 120 atoms): 159 to 195 s each on 16 vCPUs (AMD EPYC).", "HSE06 band edges of GeTe, at listed points and over the zone, in our DFT code (2 atoms): 11 s on 16 vCPUs (AMD EPYC).", "HSE06 band edges of GeTe over the zone, without and with spin–orbit coupling, each started from r²SCAN, in our DFT code (2 atoms): 110 s on 16 vCPUs (Intel Xeon).", "HSE06 band edges of NaYS₂, at listed points and over the zone, in our DFT code (4 atoms): 10 s on 16 vCPUs (AMD EPYC)."]}